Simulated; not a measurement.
{"series": "added HCl, on bare AlN(10-10)", "what_changes": "the coverage", "about": "These values are gathered from the members' own records, and the series may have further members that aren't given here. A pair of members is compared in the methods that have both. The methods disagree on it if two put it in opposite orders, each by more than any stated margin, and it's otherwise too close to tell if one is within that margin. Signs are counted likewise. A percentage is null where the mean size is within the margin. Agreement between methods doesn't show that they're right.", "quantities": [{"quantity": "the mean energy of HCl(g) → HCl(surface, split or whole), in eV", "methods_and_checks": ["r²SCAN+rVV10, on the lowest structures that a search on learned potentials and DFT's relaxations found. A mean or a change counts from the starting surface. RPBE, rev-vdW-DF2 and HSE06 are single points on the r²SCAN+rVV10 structures and lattice, and of those only rev-vdW-DF2 has dispersion. The cell keeps the untreated lattice, so a modified layer can be strained. Energies have no zero-point, thermal or spin–orbit terms, and none is a barrier. These values haven't been checked against measurements."], "members": [{"member": "1.1 per nm², or 1/6 for each (1×1) cell of the unreconstructed face", "note": "The added atoms lie on the surface, and break none of its back bonds. Still whole: 0 of the 1 HCl.", "r²SCAN+rVV10": -3.5, "RPBE": -2.87, "rev-vdW-DF2": -3.23, "HSE06": -3.27}, {"member": "2.2 per nm², or 1/3 for each (1×1) cell of the unreconstructed face", "note": "The added atoms lie on the surface, and break none of its back bonds. Still whole: 0 of the 2 HCl.", "r²SCAN+rVV10": -3.71, "RPBE": -3.05, "rev-vdW-DF2": -3.44, "HSE06": -3.47}, {"member": "3.2 per nm², or 1/2 for each (1×1) cell of the unreconstructed face", "note": "The added atoms lie on the surface, and break none of its back bonds. Still whole: 0 of the 3 HCl.", "r²SCAN+rVV10": -3.55, "RPBE": -2.9, "rev-vdW-DF2": -3.3, "HSE06": -3.31}, {"member": "4.3 per nm², or 2/3 for each (1×1) cell of the unreconstructed face", "note": "The added atoms lie on the surface, and break none of its back bonds. Still whole: 0 of the 4 HCl.", "r²SCAN+rVV10": -3.58, "RPBE": -2.9, "rev-vdW-DF2": -3.32, "HSE06": -3.32}, {"member": "6.5 per nm², or 1 for each (1×1) cell of the unreconstructed face", "note": "The added atoms lie on the surface, and break none of its back bonds. Still whole: 0 of the 6 HCl.", "r²SCAN+rVV10": -3.25, "RPBE": -2.52, "rev-vdW-DF2": -3.01, "HSE06": -2.98}, {"member": "9.7 per nm², or 3/2 for each (1×1) cell of the unreconstructed face", "note": "Back bonds broken in the cell: 3. Added atoms that lie beneath a neighbour, other than H on N, O or a halogen: 2. Atoms other than H, N, O, S and halogens that lie over 1.2 Å from the starting places that they best match: 1 Al (up to 6.2 Å; 1 lifted by over 1.5 Å, and at most 4.4). Still whole: 1 of the 9 HCl.", "r²SCAN+rVV10": -2.34, "RPBE": -1.78, "rev-vdW-DF2": -2.17, "HSE06": -2.11}], "agreement": {"margin": 0.03, "all methods": {"on_each_member's_sign": {"agree": 6, "disagree": 0}, "on_each_pair's_order": {"agree": 12, "disagree": 0, "too_close_to_tell": 3}}, "RPBE against r²SCAN+rVV10": {"on_each_member's_sign": {"agree": 6, "disagree": 0}, "on_each_pair's_order": {"agree": 12, "disagree": 0, "too_close_to_tell": 3}, "mean_difference": 0.652, "mean_absolute_difference_as_percent_of_the_mean_size": 19.6, "mean_absolute_difference_in_changes_between_members_as_percent_of_their_mean_size": 12.8}, "rev-vdW-DF2 against r²SCAN+rVV10": {"on_each_member's_sign": {"agree": 6, "disagree": 0}, "on_each_pair's_order": {"agree": 14, "disagree": 0, "too_close_to_tell": 1}, "mean_difference": 0.243, "mean_absolute_difference_as_percent_of_the_mean_size": 7.3, "mean_absolute_difference_in_changes_between_members_as_percent_of_their_mean_size": 7.6}, "HSE06 against r²SCAN+rVV10": {"on_each_member's_sign": {"agree": 6, "disagree": 0}, "on_each_pair's_order": {"agree": 14, "disagree": 0, "too_close_to_tell": 1}, "mean_difference": 0.245, "mean_absolute_difference_as_percent_of_the_mean_size": 7.4, "mean_absolute_difference_in_changes_between_members_as_percent_of_their_mean_size": 3.7}}}, {"quantity": "the rise of the vacuum level over the slab's inside, in eV", "methods_and_checks": [{"for": ["1.1 per nm², or 1/6 for each (1×1) cell of the unreconstructed face", "2.2 per nm², or 1/3 for each (1×1) cell of the unreconstructed face", "3.2 per nm², or 1/2 for each (1×1) cell of the unreconstructed face", "4.3 per nm², or 2/3 for each (1×1) cell of the unreconstructed face", "6.5 per nm², or 1 for each (1×1) cell of the unreconstructed face"], "about": "r²SCAN+rVV10, on the lowest structures that a search on learned potentials and DFT's relaxations found. A mean or a change counts from the starting surface. RPBE, rev-vdW-DF2 and HSE06 are single points on the r²SCAN+rVV10 structures and lattice, and of those only rev-vdW-DF2 has dispersion. The cell keeps the untreated lattice, so a modified layer can be strained. Energies have no zero-point, thermal or spin–orbit terms, and none is a barrier. These values haven't been checked against measurements."}, {"for": ["9.7 per nm², or 3/2 for each (1×1) cell of the unreconstructed face"], "about": "r²SCAN+rVV10, on the lowest structures that a search on learned potentials and DFT's relaxations found. A mean or a change counts from the starting surface. RPBE, rev-vdW-DF2 and HSE06 are single points on the r²SCAN+rVV10 structures and lattice, and of those only rev-vdW-DF2 has dispersion. The cell keeps the untreated lattice, so a modified layer can be strained. Energies have no zero-point, thermal or spin–orbit terms, and none is a barrier. These values haven't been checked against measurements. A rebuilt layer's shift of levels depends on the structure that its search ended in, which all the methods share. In 76 such layers a second search moved it by a mean 22% (0.24 eV) in r²SCAN+rVV10, and by up to 2 eV, with a change of sign. It moved 78 plain overlayers' shifts by a mean 4%, and seven of those by 0.05 to 0.5 eV."}], "members": [{"member": "1.1 per nm², or 1/6 for each (1×1) cell of the unreconstructed face", "r²SCAN+rVV10": 0.57, "RPBE": 0.57, "rev-vdW-DF2": 0.53, "HSE06": 0.6}, {"member": "2.2 per nm², or 1/3 for each (1×1) cell of the unreconstructed face", "r²SCAN+rVV10": 0.98, "RPBE": 0.98, "rev-vdW-DF2": 0.92, "HSE06": 1.05}, {"member": "3.2 per nm², or 1/2 for each (1×1) cell of the unreconstructed face", "r²SCAN+rVV10": 1.38, "RPBE": 1.38, "rev-vdW-DF2": 1.28, "HSE06": 1.47}, {"member": "4.3 per nm², or 2/3 for each (1×1) cell of the unreconstructed face", "r²SCAN+rVV10": 1.67, "RPBE": 1.67, "rev-vdW-DF2": 1.55, "HSE06": 1.79}, {"member": "6.5 per nm², or 1 for each (1×1) cell of the unreconstructed face", "r²SCAN+rVV10": 2.22, "RPBE": 2.19, "rev-vdW-DF2": 2.04, "HSE06": 2.36}, {"member": "9.7 per nm², or 3/2 for each (1×1) cell of the unreconstructed face", "r²SCAN+rVV10": 2.83, "RPBE": 2.82, "rev-vdW-DF2": 2.63, "HSE06": 2.97}], "agreement": {"margin": 0.03, "all methods": {"on_each_member's_sign": {"agree": 6, "disagree": 0}, "on_each_pair's_order": {"agree": 15, "disagree": 0}}, "RPBE against r²SCAN+rVV10": {"on_each_member's_sign": {"agree": 6, "disagree": 0}, "on_each_pair's_order": {"agree": 15, "disagree": 0}, "mean_difference": -0.00667, "mean_absolute_difference_as_percent_of_the_mean_size": 0.4, "mean_absolute_difference_in_changes_between_members_as_percent_of_their_mean_size": 1.2}, "rev-vdW-DF2 against r²SCAN+rVV10": {"on_each_member's_sign": {"agree": 6, "disagree": 0}, "on_each_pair's_order": {"agree": 15, "disagree": 0}, "mean_difference": -0.117, "mean_absolute_difference_as_percent_of_the_mean_size": 7.3, "mean_absolute_difference_in_changes_between_members_as_percent_of_their_mean_size": 7.7}, "HSE06 against r²SCAN+rVV10": {"on_each_member's_sign": {"agree": 6, "disagree": 0}, "on_each_pair's_order": {"agree": 15, "disagree": 0}, "mean_difference": 0.0983, "mean_absolute_difference_as_percent_of_the_mean_size": 6.1, "mean_absolute_difference_in_changes_between_members_as_percent_of_their_mean_size": 5.2}}}, {"quantity": "the mean energy of HCl(g) → HCl(surface, split or whole), with the RPA, in eV", "methods_and_checks": ["r²SCAN+rVV10, as for the other mean energy. The RPA is exact exchange and the random-phase approximation's correlation on PBEsol's orbitals, in the DFT code, as single points without spin on the r²SCAN+rVV10 structures, and rSE adds renormalised single excitations. The slabs have one shifted k-point, or 2×2 where that needed a large correction, and 10 Å or more of vacuum, and the response a cutoff of 200 eV, with the DFT code's own corrections for the mesh and that cutoff. A 2×2 mesh moved three such energies by at most 2%, and six with large corrections by 1 to 22% (about 0.02 eV at most). 400 eV moved three on Si(100) by about 1%. These values haven't been checked against measurements."], "members": [{"member": "1.1 per nm², or 1/6 for each (1×1) cell of the unreconstructed face", "r²SCAN+rVV10": -3.5, "RPA": -3.3, "RPA+rSE": -3.28}, {"member": "2.2 per nm², or 1/3 for each (1×1) cell of the unreconstructed face", "r²SCAN+rVV10": -3.71, "RPA": -3.51, "RPA+rSE": -3.5}, {"member": "3.2 per nm², or 1/2 for each (1×1) cell of the unreconstructed face", "r²SCAN+rVV10": -3.55, "RPA": -3.35, "RPA+rSE": -3.35}, {"member": "4.3 per nm², or 2/3 for each (1×1) cell of the unreconstructed face", "r²SCAN+rVV10": -3.58, "RPA": -3.37, "RPA+rSE": -3.37}, {"member": "6.5 per nm², or 1 for each (1×1) cell of the unreconstructed face", "r²SCAN+rVV10": -3.25, "RPA": -3.07, "RPA+rSE": -3.09}, {"member": "9.7 per nm², or 3/2 for each (1×1) cell of the unreconstructed face", "r²SCAN+rVV10": -2.34, "RPA": -2.17, "RPA+rSE": -2.2}], "agreement": {"margin": 0.03, "all methods": {"on_each_member's_sign": {"agree": 6, "disagree": 0}, "on_each_pair's_order": {"agree": 14, "disagree": 0, "too_close_to_tell": 1}}, "RPA against r²SCAN+rVV10": {"on_each_member's_sign": {"agree": 6, "disagree": 0}, "on_each_pair's_order": {"agree": 14, "disagree": 0, "too_close_to_tell": 1}, "mean_difference": 0.193, "mean_absolute_difference_as_percent_of_the_mean_size": 5.8, "mean_absolute_difference_in_changes_between_members_as_percent_of_their_mean_size": 3.3}, "RPA+rSE against r²SCAN+rVV10": {"on_each_member's_sign": {"agree": 6, "disagree": 0}, "on_each_pair's_order": {"agree": 14, "disagree": 0, "too_close_to_tell": 1}, "mean_difference": 0.19, "mean_absolute_difference_as_percent_of_the_mean_size": 5.7, "mean_absolute_difference_in_changes_between_members_as_percent_of_their_mean_size": 7.1}}}, {"quantity": "the energy to take off AlCl₃(g), in eV", "methods_and_checks": ["r²SCAN+rVV10. Each value is one local removal from the lowest structure that a search found, with ligands from within 5 Å. What stays behind was only relaxed, so a value is an upper bound, and can jump by several eV between members with the atom that was within reach and how well its hole heals. All the methods share those structures, so their agreement doesn't make such a jump a trend in etching. None has been checked against a measurement. RPBE, rev-vdW-DF2 and HSE06 are single points on the r²SCAN+rVV10 structures and lattice, and of those only rev-vdW-DF2 has dispersion. The cell keeps the untreated lattice, so a modified layer can be strained. Energies have no zero-point, thermal or spin–orbit terms, and none is a barrier."], "members": [{"member": "3.2 per nm², or 1/2 for each (1×1) cell of the unreconstructed face", "note": "Bonds cut: 3 Al–N and 2 Al–Cl. It had 1 of its 3 ligands, and took 2 from other atoms.", "r²SCAN+rVV10": 7.64, "RPBE": 5.75, "rev-vdW-DF2": 7.07, "HSE06": 6.89}, {"member": "4.3 per nm², or 2/3 for each (1×1) cell of the unreconstructed face", "note": "Bonds cut: 3 Al–N and 2 Al–Cl. It had 1 of its 3 ligands, and took 2 from other atoms.", "r²SCAN+rVV10": 7.47, "RPBE": 5.54, "rev-vdW-DF2": 6.94, "HSE06": 6.66}, {"member": "6.5 per nm², or 1 for each (1×1) cell of the unreconstructed face", "note": "Bonds cut: 3 Al–N and 2 Al–Cl. It had 1 of its 3 ligands, and took 2 from other atoms.", "r²SCAN+rVV10": 6.46, "RPBE": 4.21, "rev-vdW-DF2": 5.99, "HSE06": 5.6}, {"member": "9.7 per nm², or 3/2 for each (1×1) cell of the unreconstructed face", "note": "Bonds cut: 1 Al–Cl. It had 3 of its 3 ligands already.", "r²SCAN+rVV10": 0.85, "RPBE": -0.12, "rev-vdW-DF2": 0.74, "HSE06": 0.33}], "agreement": {"margin": 0.03, "all methods": {"on_each_member's_sign": {"agree": 3, "disagree": 1}, "on_each_pair's_order": {"agree": 6, "disagree": 0}}, "RPBE against r²SCAN+rVV10": {"on_each_member's_sign": {"agree": 3, "disagree": 1}, "on_each_pair's_order": {"agree": 6, "disagree": 0}, "mean_difference": -1.76, "mean_absolute_difference_as_percent_of_the_mean_size": 31.4, "mean_absolute_difference_in_changes_between_members_as_percent_of_their_mean_size": 18.1}, "rev-vdW-DF2 against r²SCAN+rVV10": {"on_each_member's_sign": {"agree": 4, "disagree": 0}, "on_each_pair's_order": {"agree": 6, "disagree": 0}, "mean_difference": -0.42, "mean_absolute_difference_as_percent_of_the_mean_size": 7.5, "mean_absolute_difference_in_changes_between_members_as_percent_of_their_mean_size": 6.7}, "HSE06 against r²SCAN+rVV10": {"on_each_member's_sign": {"agree": 4, "disagree": 0}, "on_each_pair's_order": {"agree": 6, "disagree": 0}, "mean_difference": -0.735, "mean_absolute_difference_as_percent_of_the_mean_size": 13.1, "mean_absolute_difference_in_changes_between_members_as_percent_of_their_mean_size": 5.1}}}, {"quantity": "the energy to take off NH₃(g), in eV", "methods_and_checks": ["r²SCAN+rVV10. Each value is one local removal from the lowest structure that a search found, with ligands from within 5 Å. What stays behind was only relaxed, so a value is an upper bound, and can jump by several eV between members with the atom that was within reach and how well its hole heals. All the methods share those structures, so their agreement doesn't make such a jump a trend in etching. None has been checked against a measurement. RPBE, rev-vdW-DF2 and HSE06 are single points on the r²SCAN+rVV10 structures and lattice, and of those only rev-vdW-DF2 has dispersion. The cell keeps the untreated lattice, so a modified layer can be strained. Energies have no zero-point, thermal or spin–orbit terms, and none is a barrier."], "members": [{"member": "3.2 per nm², or 1/2 for each (1×1) cell of the unreconstructed face", "note": "Bonds cut: 3 Al–N and 2 N–H. It had 1 of its 3 ligands, and took 2 from other atoms. With the rest in its lowest known form it would be 5.20 eV in r²SCAN+rVV10.", "r²SCAN+rVV10": 6.11, "RPBE": 4.83, "rev-vdW-DF2": 5.67, "HSE06": 5.77}, {"member": "4.3 per nm², or 2/3 for each (1×1) cell of the unreconstructed face", "note": "Bonds cut: 3 Al–N and 2 N–H. It had 1 of its 3 ligands, and took 2 from other atoms.", "r²SCAN+rVV10": 6.43, "RPBE": 5.13, "rev-vdW-DF2": 6.0, "HSE06": 6.08}, {"member": "6.5 per nm², or 1 for each (1×1) cell of the unreconstructed face", "note": "Bonds cut: 3 Al–N and 2 N–H. It had 1 of its 3 ligands, and took 2 from other atoms.", "r²SCAN+rVV10": 4.78, "RPBE": 3.69, "rev-vdW-DF2": 4.43, "HSE06": 4.56}, {"member": "9.7 per nm², or 3/2 for each (1×1) cell of the unreconstructed face", "note": "Bonds cut: 3 Al–N, 1 N–H and 1 Cl–H. It had 1 of its 3 ligands, and took 2 from other atoms. With the rest in its lowest known form it would be 2.69 eV in r²SCAN+rVV10.", "r²SCAN+rVV10": 4.64, "RPBE": 3.97, "rev-vdW-DF2": 4.4, "HSE06": 4.48}], "agreement": {"margin": 0.03, "all methods": {"on_each_member's_sign": {"agree": 4, "disagree": 0}, "on_each_pair's_order": {"agree": 5, "disagree": 1}}, "RPBE against r²SCAN+rVV10": {"on_each_member's_sign": {"agree": 4, "disagree": 0}, "on_each_pair's_order": {"agree": 5, "disagree": 1}, "mean_difference": -1.08, "mean_absolute_difference_as_percent_of_the_mean_size": 19.8, "mean_absolute_difference_in_changes_between_members_as_percent_of_their_mean_size": 31.0}, "rev-vdW-DF2 against r²SCAN+rVV10": {"on_each_member's_sign": {"agree": 4, "disagree": 0}, "on_each_pair's_order": {"agree": 5, "disagree": 0, "too_close_to_tell": 1}, "mean_difference": -0.365, "mean_absolute_difference_as_percent_of_the_mean_size": 6.6, "mean_absolute_difference_in_changes_between_members_as_percent_of_their_mean_size": 10.1}, "HSE06 against r²SCAN+rVV10": {"on_each_member's_sign": {"agree": 4, "disagree": 0}, "on_each_pair's_order": {"agree": 6, "disagree": 0}, "mean_difference": -0.268, "mean_absolute_difference_as_percent_of_the_mean_size": 4.9, "mean_absolute_difference_in_changes_between_members_as_percent_of_their_mean_size": 10.3}}}]}